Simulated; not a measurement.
{"series": "Pairs of an interstitial Cu with a defect on a site of O in monoclinic HfO2, at the charge 0", "what_changes": "the partner", "about": "These values are gathered from the members' own records, and the series may have further members that aren't given here. A pair of members is compared in the methods that have both. The methods disagree on it if two put it in opposite orders, each by more than any stated margin, and it's otherwise too close to tell if one is within that margin. Signs are counted likewise. A percentage is null where the mean size is within the margin. Agreement between methods doesn't show that they're right.", "quantities": [{"quantity": "the relaxation volume, in Å³", "methods_and_checks": ["Plane-wave PAW DFT, from supercells' stresses, with each method on its own lattice. Against measurements, and as a share of their mean size, HSE06 missed the volumes of 12 dopants in Si, Ge, GaAs and diamond by 20% on average, the pressure shifts of 16 levels in Si, Ge, GaAs and InP by 19%, and the traceless dipoles of 6 defects in Si and diamond by 26%, with every clear sign right. Most of those levels' shifts are largely the band's own. No other host was checked, and so no oxide or nitride."], "members": [{"member": "C on a site of O", "HSE06": 10.7, "DD-r²SCAN": 11.7, "r²SCAN": 11.5}, {"member": "N on a site of O", "HSE06": 7.4, "DD-r²SCAN": 8.3, "r²SCAN": 8.2}], "agreement": {"margin": 0.7, "all methods": {"on_each_member's_sign": {"agree": 2, "disagree": 0}, "on_each_pair's_order": {"agree": 1, "disagree": 0}}, "DD-r²SCAN against HSE06": {"on_each_member's_sign": {"agree": 2, "disagree": 0}, "on_each_pair's_order": {"agree": 1, "disagree": 0}, "mean_difference": 0.95, "mean_absolute_difference_as_percent_of_the_mean_size": 10.5, "mean_absolute_difference_in_changes_between_members_as_percent_of_their_mean_size": 3.0}, "r²SCAN against HSE06": {"on_each_member's_sign": {"agree": 2, "disagree": 0}, "on_each_pair's_order": {"agree": 1, "disagree": 0}, "mean_difference": 0.8, "mean_absolute_difference_as_percent_of_the_mean_size": 8.8, "mean_absolute_difference_in_changes_between_members_as_percent_of_their_mean_size": 0.0}}}]}